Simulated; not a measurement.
{"formula": "LaH2At", "space_group": "Pmmn", "property": "orbital make-up of the electronic states", "method": {"name": "r²SCAN, with Löwdin's projections of the states", "program": "our DFT code", "known_error": "In our tests on 61 crystals, our DFT code and VASP agreed within 0.05 eV on a centre and 1 point on a share nine times in ten, but another choice of orbitals often changes a share by 10 to 60% of itself, and typically moves a centre by 0.1 eV, or by 0.3 for an early metal's d and 0.7 for a metal's p."}, "notes": ["Our DFT code projects the states on free atoms' orbitals, made orthogonal by Löwdin's method, and our own script averages over energy, so counts and shares are approximate.", "A shell's centre is the mean energy of the middle 80% of its filled states, over all its element's atoms, and its marks are the means around their 10% and 90% points. Its count includes its share of the bonds, so a formally empty shell has one too.", "Energies are from the valence-band top, and states are counted down to −12 eV, or −17 for La 5d and At 6p. A shell may have gaps between its marks, so its centre is a mean and needn't be a level. Weight in a distant band can pull a mark far out, and the centre too.", "The shares of the highest filled and the lowest empty state are means over any states that are degenerate with them. Those within 0.3 eV can differ, since a flatter band nearby can outweigh that state.", "The rest of the states lies in shells that aren't named, such as most elements' outer s, or in no orbital, as between the atoms. Most metals' empty p shells aren't projected on, so their neighbours' counts and shares take in part of that weight.", "The d shell of La is wide enough to take in part of the neighbours' states, so its weight in the filled states can be too high.", "The f shell of La is empty in the free atom, so its count is mixed in from other states, and its weight in the filled states depends much on the projection.", "r²SCAN puts the empty f levels of La too low, so their share of the lowest empty states can be too high.", "These states are calculated without spin–orbit coupling, which would split At 6p.", "The remaining notes are on the crystal's structure and ground state.", "Nearly all the compounds of At from which the hull is built are copies of like elements' compounds, so a missing competing phase is likelier than usual.", "Spin–orbit coupling, left out unless a result names it, is strong in At. In our r²SCAN tests it raised four astatides' formation energies by 0.2 eV per At atom, lowered KAtF₄'s by as much, and narrowed the astatides' gaps by up to 0.9 eV.", "The gap in r²SCAN is typically 20 to 30% too narrow, by our tests.", "With spin–orbit coupling a gap in r²SCAN is usually too narrow, so it needn't be nearer the real one than the gap without."], "values": {"filled_shells": {"La 5d": {"electrons_per_atom": 1.9, "centre_eV": -2.12, "lower_mark_eV": -5.8, "upper_mark_eV": -0.9}, "La 4f": {"electrons_per_atom": 0.2, "centre_eV": -1.02, "lower_mark_eV": -2.2, "upper_mark_eV": -0.4}, "H 1s": {"electrons_per_atom": 1.2, "centre_eV": -2.01, "lower_mark_eV": -3.7, "upper_mark_eV": -0.7}, "At 6p": {"electrons_per_atom": 5.2, "centre_eV": -1.8, "lower_mark_eV": -3.4, "upper_mark_eV": -0.5}}, "shares_within_0.3_eV_of_the_valence_band_top_percent": {"At 6p": 76, "H 1s": 12, "La 5d": 6, "La 4f": 5, "the rest": 1}, "shares_within_0.3_eV_of_the_conduction_band_bottom_percent": {"La 5d": 81, "La 4f": 7, "At 6p": 2, "H 1s": 1, "the rest": 10}, "shares_of_the_highest_filled_state_percent": {"At 6p": 96, "La 4f": 3, "the rest": 1}, "shares_of_the_lowest_empty_state_percent": {"La 5d": 88, "At 6p": 1, "H 1s": 1, "the rest": 10}}, "structure": {"origin_choice": 2, "cell": {"a": 4.115, "b": 6.48, "c": 5.988}, "sites": [["La", "2a", 0.25, 0.25, 0.1123], ["H", "4e", 0.25, 0.5591, 0.9108], ["At", "2b", 0.25, 0.75, 0.3927]], "relaxed_in": "r²SCAN", "starting_structure": "a guess, made by putting other elements into another crystal's structure, with its cell estimated from like compounds, by learned potentials and a fit to DFT's volumes"}, "ground_state": {"method": "r²SCAN", "program": "our DFT code", "energy_above_hull_meV_per_atom": 24, "magnetic_order": "none"}, "run_times": {"this_property": ["Our DFT code, r²SCAN single point with density of states (8 atoms, 120 k-points, 1,260-point k-mesh for the density of states): 17 s on 16 vCPUs (Intel Xeon)."]}}